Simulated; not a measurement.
{"formula": "Hf2S3", "space_group": "R-3", "property": "plasma frequency and Fermi velocity", "method": {"name": "r²SCAN", "program": "The DFT code and BoltzTraP2 26.3.1", "known_error": "In our tests on 28 metals, its plasma frequencies missed the measured ones by 13% in the median and were mostly too high, most of all in the magnets Fe and FeSn, at 1.7 and 2.6 times the measured."}, "notes": ["BoltzTraP2 interpolated the bands from 226 irreducible k-points. The sums over the Fermi surface are at 300 K, without spin–orbit coupling. The plasma frequency is Drude's, unscreened. All electrons are taken to have one mean free path λ, which isn't calculated. Correlations that make electrons heavier are left out."], "caution": "The crystal's structure or ground state is in some doubt; see the notes after the results.", "structure": {"cell": {"a": 6.194, "c": 18.308}, "sites": [["Hf", "3a", 0, 0, 0], ["Hf", "3b", 0, 0, 0.5], ["Hf", "6c", 0, 0, 0.1685], ["S", "18f", 0.0025, 0.3375, 0.2506]], "relaxed_in": "r²SCAN", "starting_structure": "a guess, made by putting other elements into another crystal's structure, and relaxing or resizing it with learned potentials"}, "values": {"plasma_frequency_eV": 3.23, "rms_fermi_velocity_1e5_m_per_s": 4.96, "resistivity_times_mean_free_path_1e-16_ohm_m2": 23.8, "lowest_plasma_frequency_eV": 1.62, "highest_plasma_frequency_eV": 3.79, "resistivity_times_mean_free_path_along_best_axis_1e-16_ohm_m2": 17.4, "resistivity_times_mean_free_path_along_worst_axis_1e-16_ohm_m2": 88.4}, "ground_state": {"method": "r²SCAN", "program": "dft", "energy_above_hull_meV_per_atom": 43, "magnetic_order": "none"}, "notes_on_the_results": {"notes": ["The plasma frequency is 3.79 eV in the ab plane and 1.62 along c, with a root mean square of 3.23. On their own k-mesh, these sums have 0.33 states per eV and atom at the Fermi level.", "The resistivity times λ is 17.4 × 10⁻¹⁶ Ω m² in the ab plane and 88.4 along c, with a harmonic mean of 23.8.", "The remaining notes are on the crystal's structure and ground state.", "Another structure of this formula, one built by analogy with a form of Hf₂Se₃, in space group Cc, lies 40 meV per atom below the crystal."]}, "run_times": {"this_property": ["r²SCAN single point with band energies, 3 runs (10 atoms, 245 k-points): from 9 s (bands at 74 k-points) to 24 s (bands at 320 k-points) on 16 vCPUs (AMD EPYC), summing to 48 s.", "BoltzTraP2, band interpolation and Boltzmann transport, 2 runs (10 atoms, 4 bands): 3 s (74 irreducible k-points) and 4 s (226 irreducible k-points) on 4 vCPUs (AMD EPYC).", "Together these used 13 vCPU-minutes."]}}